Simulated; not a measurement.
{"series": "Paramagnetic pairs with F on a site of O in hafnon, HfSiO₄, at the charge 0", "what_changes": "its partner (a small v is a vacancy)", "about": "These values are gathered from the members' own records, and the series may have further members that aren't given here. A pair of members is compared in the methods that have both. The methods disagree on it if two put it in opposite orders, each by more than any stated margin, and it's otherwise too close to tell if one is within that margin. Signs are counted likewise. A percentage is null where the mean size is within the margin. Agreement between methods doesn't show that they're right.", "quantities": [{"quantity": "the principal hyperfine coupling of ¹⁷⁷Hf, for the shell and along the axis where it's largest in HSE06, in MHz", "methods_and_checks": ["These are calculated by DFT in VASP, in HSE06, a dielectric-dependent PBE0, r²SCAN and PBEsol, all at HSE06's static structure, with no spin–orbit coupling. Even in the hybrids, a small isotropic part can be off by tens of per cent or more for that reason, as each record's tests on radicals show. Each cell has one k-point. For the same spin density a coupling goes as 1/S. Against measured couplings, HSE06's median error in size was 7% for nuclei other than transition-metal guests' own, which passed our check, and 39% for those, which missed it: d³ and d⁵ ions were too small, and the d⁷ and d⁸ ions of Co, Ni and Cu too large."], "members": [{"member": "Si_Hf, S = 1/2", "HSE06": 2.34, "DD-PBE0": 2.27, "r²SCAN": 2.4, "PBEsol": 3.2}, {"member": "Ti_Hf, S = 1/2", "note": "the PAW file's error in its metal's a is large", "HSE06": 9.81, "DD-PBE0": 9.67, "r²SCAN": 10.8, "PBEsol": 13.9}, {"member": "v_Hf, S = 1/2", "note": "never the lowest charge", "HSE06": -11.7, "DD-PBE0": -11.7, "r²SCAN": -11.9, "PBEsol": -10.9}, {"member": "v_O, S = 1/2", "note": "never the lowest charge", "HSE06": 147.0, "DD-PBE0": 148.0, "r²SCAN": 141.0}]}, {"quantity": "the principal hyperfine coupling of ¹⁷O, for the shell and along the axis where it's largest in HSE06, in MHz", "methods_and_checks": ["These are calculated by DFT in VASP, in HSE06, a dielectric-dependent PBE0, r²SCAN and PBEsol, all at HSE06's static structure, with no spin–orbit coupling. Even in the hybrids, a small isotropic part can be off by tens of per cent or more for that reason, as each record's tests on radicals show. Each cell has one k-point. For the same spin density a coupling goes as 1/S. Against measured couplings, HSE06's median error in size was 7% for nuclei other than transition-metal guests' own, which passed our check, and 39% for those, which missed it: d³ and d⁵ ions were too small, and the d⁷ and d⁸ ions of Co, Ni and Cu too large."], "members": [{"member": "Si_Hf, S = 1/2", "HSE06": -104.0, "DD-PBE0": -104.0, "r²SCAN": -110.0, "PBEsol": -101.0}, {"member": "Ti_Hf, S = 1/2", "note": "the PAW file's error in its metal's a is large", "HSE06": 8.94, "DD-PBE0": 8.78, "r²SCAN": 6.77, "PBEsol": 10.2}, {"member": "v_Hf, S = 1/2", "note": "never the lowest charge", "HSE06": -303.0, "DD-PBE0": -306.0, "r²SCAN": -334.0, "PBEsol": -200.0}, {"member": "v_O, S = 1/2", "note": "never the lowest charge", "HSE06": -41.0, "DD-PBE0": -41.4, "r²SCAN": -44.0, "PBEsol": -38.6}], "agreement": {"margin": 1.0, "all methods": {"on_each_member's_sign": {"agree": 4, "disagree": 0}, "on_each_pair's_order": {"agree": 6, "disagree": 0}}, "DD-PBE0 against HSE06": {"on_each_member's_sign": {"agree": 4, "disagree": 0}, "on_each_pair's_order": {"agree": 6, "disagree": 0}, "mean_difference": -0.89, "mean_absolute_difference_as_percent_of_the_mean_size": 0.8, "mean_absolute_difference_in_changes_between_members_as_percent_of_their_mean_size": 0.9}, "r²SCAN against HSE06": {"on_each_member's_sign": {"agree": 4, "disagree": 0}, "on_each_pair's_order": {"agree": 6, "disagree": 0}, "mean_difference": -10.5, "mean_absolute_difference_as_percent_of_the_mean_size": 9.2, "mean_absolute_difference_in_changes_between_members_as_percent_of_their_mean_size": 9.0}, "PBEsol against HSE06": {"on_each_member's_sign": {"agree": 4, "disagree": 0}, "on_each_pair's_order": {"agree": 6, "disagree": 0}, "mean_difference": 27.4, "mean_absolute_difference_as_percent_of_the_mean_size": 24.0, "mean_absolute_difference_in_changes_between_members_as_percent_of_their_mean_size": 30.6}}}, {"quantity": "the principal hyperfine coupling of ²⁹Si, for the shell and along the axis where it's largest in HSE06, in MHz", "methods_and_checks": ["These are calculated by DFT in VASP, in HSE06, a dielectric-dependent PBE0, r²SCAN and PBEsol, all at HSE06's static structure, with no spin–orbit coupling. Even in the hybrids, a small isotropic part can be off by tens of per cent or more for that reason, as each record's tests on radicals show. Each cell has one k-point. For the same spin density a coupling goes as 1/S. Against measured couplings, HSE06's median error in size was 7% for nuclei other than transition-metal guests' own, which passed our check, and 39% for those, which missed it: d³ and d⁵ ions were too small, and the d⁷ and d⁸ ions of Co, Ni and Cu too large."], "members": [{"member": "Si_Hf, S = 1/2", "HSE06": -2476.0, "DD-PBE0": -2489.0, "r²SCAN": -2456.0, "PBEsol": -2349.0}, {"member": "Ti_Hf, S = 1/2", "note": "the PAW file's error in its metal's a is large", "HSE06": -6.83, "DD-PBE0": -6.69, "r²SCAN": -8.38, "PBEsol": -9.96}, {"member": "v_Hf, S = 1/2", "note": "never the lowest charge", "HSE06": 34.4, "DD-PBE0": 34.4, "r²SCAN": 35.8, "PBEsol": 29.3}, {"member": "v_O, S = 1/2", "note": "never the lowest charge", "HSE06": -135.0, "DD-PBE0": -135.0, "r²SCAN": -183.0}]}]}